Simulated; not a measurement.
{"formula": "LaGd3V4O16", "space_group": "C222", "property": "orbital make-up of the electronic states", "method": {"name": "r²SCAN, with Löwdin's projections of the states", "program": "our DFT code", "known_error": "In our tests on 61 crystals, our DFT code and VASP agreed within 0.05 eV on a centre and 1 point on a share nine times in ten, but another choice of orbitals often changes a share by 10 to 60% of itself, and typically moves a centre by 0.1 eV, or by 0.3 for an early metal's d and 0.7 for a metal's p."}, "notes": ["Our DFT code projects the states on free atoms' orbitals, made orthogonal by Löwdin's method, and our own script averages over energy, so counts and shares are approximate.", "A shell's centre is the mean energy of the middle 80% of its filled states, over all its element's atoms, and its marks are the means around their 10% and 90% points. Its count includes its share of the bonds, so a formally empty shell has one too.", "What a shell has below the lowest energy that is counted, as in the 2s bands of N, O and F, is left out, so its count can be short.", "r²SCAN puts Gd's filled 4f states about 3 eV too high, and its empty ones too low.", "Energies are from the valence-band top, and states are counted down to −12 eV. A shell may have gaps between its marks, so its centre is a mean and needn't be a level. Weight in a distant band can pull a mark far out, and the centre too.", "The shares of the highest filled and the lowest empty state are means over any states that are degenerate with them. Those within 0.3 eV can differ, since a flatter band nearby can outweigh that state.", "The rest of the states lies in shells that aren't named, such as most elements' outer s, or in no orbital, as between the atoms. Most metals' empty p shells aren't projected on, so their neighbours' counts and shares take in part of that weight.", "The d shells of La and Gd are wide enough to take in part of the neighbours' states, so their weight in the filled states can be too high.", "The f shell of La is empty in the free atom, so its count is mixed in from other states, and its weight in the filled states depends much on the projection.", "These states are calculated without spin–orbit coupling, which would split Gd 4f.", "The remaining notes are on the crystal's structure and ground state.", "In a wide-gap oxide of Ti, V, Nb, Ta, Mo or W, the gap in r²SCAN is typically 0 to 15% below the measured edge of absorption, by our tests.", "r²SCAN can choose the wrong magnetic order, or give one to a crystal that really has none."], "caution": "The crystal's structure or ground state is in some doubt; see the notes after the results.", "structure": {"cell": {"a": 6.395, "b": 10.269, "c": 10.31}, "sites": [["La", "2a", 0, 0, 0], ["Gd", "2c", 0.5, 0, 0.5], ["Gd", "4k", 0.25, 0.25, 0.2538], ["V", "2b", 0, 0.5, 0], ["V", "2d", 0, 0, 0.5], ["V", "4k", 0.25, 0.25, 0.7427], ["O", "8l", 0.0771, 0.1618, 0.8329], ["O", "8l", 0.0783, 0.3416, 0.654], ["O", "8l", 0.1658, 0.4076, 0.0919], ["O", "8l", 0.1705, 0.0907, 0.4095]], "relaxed_in": "r²SCAN", "starting_structure": "a guess, made by putting other elements into another crystal's structure, and relaxing or resizing it with learned potentials"}, "values": {"filled_shells": {"La 5d": {"electrons_per_atom": 1.1, "centre_eV": -2.45, "lower_mark_eV": -3.6, "upper_mark_eV": -0.9}, "La 4f": {"electrons_per_atom": 0.2, "centre_eV": -1.48, "lower_mark_eV": -2.9, "upper_mark_eV": -0.4}, "Gd 5d": {"electrons_per_atom": 1.1, "centre_eV": -2.46, "lower_mark_eV": -3.6, "upper_mark_eV": -0.9}, "Gd 4f": {"electrons_per_atom": 7.1, "centre_eV": -1.98, "lower_mark_eV": -2.5, "upper_mark_eV": -1.3}, "V 3d": {"electrons_per_atom": 2.9, "centre_eV": -2.9, "lower_mark_eV": -3.6, "upper_mark_eV": -1.8}, "O 2p": {"electrons_per_atom": 4.8, "centre_eV": -1.84, "lower_mark_eV": -3.4, "upper_mark_eV": -0.4}}, "shares_within_0.3_eV_of_the_valence_band_top_percent": {"O 2p": 95, "Gd 4f": 2, "Gd 5d": 1, "the rest": 1}, "shares_within_0.3_eV_of_the_conduction_band_bottom_percent": {"V 3d": 68, "Gd 5d": 14, "O 2p": 12, "La 5d": 4, "Gd 4f": 1, "the rest": 1}, "shares_of_the_highest_filled_state_percent": {"O 2p": 99, "the rest": 1}, "shares_of_the_lowest_empty_state_percent": {"V 3d": 69, "Gd 5d": 18, "O 2p": 7, "La 5d": 5, "the rest": 1}, "other_spins_edge_below_the_valence_band_top_eV": 0.0, "other_spins_edge_above_the_conduction_band_bottom_eV": 0.03, "top_and_bottom_have_opposite_spins": false}, "ground_state": {"method": "r²SCAN", "program": "our DFT code", "energy_above_hull_meV_per_atom": 5, "magnetic_order": "ferrimagnetic", "kind_of_order_is_decided_in_this_method": false}, "notes_on_the_results": {"notes": ["The remaining notes are on the crystal's structure and ground state.", "The magnetic order is undecided, since the lowest states are too close to rank with confidence."]}, "run_times": {"this_property": ["Our DFT code, r²SCAN single point with density of states (24 atoms, 75 k-points, 600-point k-mesh for the density of states, spin-polarised): 2.5 min on 16 vCPUs (AMD EPYC)."]}}